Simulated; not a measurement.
{"formula": "LuFeH5", "space_group": "Cmcm", "property": "effective masses", "method": {"name": "r²SCAN without spin–orbit coupling or phonons, as the bare bands' conductivity masses, averaged over each edge's carriers at 300 K", "program": "The DFT code and BoltzTraP2 26.3.1"}, "notes": ["A carrier's mass is the harmonic mean over directions.", "The distance to the next band is the least at one k-point, among the states within 0.1 eV of the edge.", "Values are capped at 50 mₑ. A heavier mass is only rough, and the interpolation's noise can make it far too light.", "Coordinates of k are in the reciprocal axes of the conventional cell.", "The remaining notes are on the crystal's structure and ground state.", "The gap in r²SCAN is typically 20 to 30% too narrow, by our tests."], "caution": "Some of these results are doubtful; see the notes after them.", "values": {"electron_mass_mₑ": 1.8, "electron_masses_by_direction_mₑ": {"along c": 0.95, "along b": 2.5, "along a": 3.9}, "electron_density_of_states_mass_mₑ": 5.1, "effective_density_of_conduction_states_at_300_K_per_cm3": 2.9e+20, "conduction_bottom_at": "near k = (0.27, 0, 0.25)", "distance_to_the_next_conduction_band_eV": 0.16, "hole_mass_mₑ": 8.6, "hole_masses_by_direction_mₑ": {"along c": 4.0, "along a": 13, "along b": "over 50"}, "hole_density_of_states_mass_mₑ": 19, "effective_density_of_valence_states_at_300_K_per_cm3": 2.1e+21, "valence_top_at": "zone-boundary point k = (0, 1, 0)", "distance_to_the_next_valence_band_eV": 0.03}, "structure": {"cell": {"a": 4.489, "b": 7.885, "c": 5.792}, "sites": [["Lu", "4c", 0, 0.3318, 0.25], ["Fe", "4a", 0, 0, 0], ["H", "4c", 0, 0.8986, 0.25], ["H", "16h", 0.2471, 0.3755, 0.5659]], "relaxed_in": "r²SCAN", "starting_structure": "a guess, made by putting other elements into another crystal's structure, and relaxing or resizing it with learned potentials"}, "ground_state": {"method": "r²SCAN", "program": "dft", "energy_above_hull_meV_per_atom": 0, "magnetic_order": "none"}, "notes_on_the_results": {"notes": ["Holes, whose edge lies at the zone-boundary point k = (0, 1, 0): 3.99 mₑ along c, 12.7 along a and 50 along b, with a harmonic mean of 8.60. Their density-of-states mass, with all bands and valleys, is 18.9 mₑ. At the edge's own wavevector, the next band lies 0.21 eV lower. Among the states within 0.1 eV of the edge, that vertical distance falls to about 0.03 eV.", "HSE06 puts the conduction bottom at zone-boundary point k = (0, 1, 0), so the electrons' masses may differ from these.", "The gap of these bands, 1.50 eV, is well under HSE06's with spin–orbit coupling, 3.23, but HSE06 can overstate the gaps of such compounds, so either may be the nearer."], "on_the_method": {"known_error": "We have no test on bands as narrow as its holes', whose masses depend strongly on the functional, and whose real carriers often hop as small polarons."}}, "run_times": {"this_property": ["r²SCAN single point with band energies, 2 runs (14 atoms, 90 k-points): 5 s (bands at 1 k-point) and 10 s (bands at 100 k-points) on 4 vCPUs (AMD EPYC).", "r²SCAN single point with band energies, 4 runs (14 atoms, 90 k-points): from 6 s (bands at 260 k-points) to 8 s (bands at 320 k-points) on 16 vCPUs (AMD EPYC), summing to 29 s.", "BoltzTraP2, band interpolation and Boltzmann transport (14 atoms, 5 bands, 598 irreducible k-points): 9 s on 4 vCPUs (AMD EPYC).", "Together these used 9.3 vCPU-minutes."]}}